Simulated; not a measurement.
{"material": "Pa-3 PdAs₂(100) on C2/m Ga₂O₃(100)", "family": "metals on semiconductors and insulators", "design": {"substrate": "Ga2O3", "film": "PdAs2", "fit": 1}, "method": "One abrupt interface between two stoichiometric slabs in vacuum, at 0 K, with the film strained to the substrate. Indices are on the axes of each space group's standard setting. Each crystal was relaxed beforehand in r²SCAN+rVV10 in VASP. The learned potential PET-MAD ranked its faces and endings, and with D3 chose the arrangement, and but for magnetic metals and some other magnets set the film's thinning and inner displacements and each slab's far face, which DFT holds as they are. r²SCAN+rVV10 in our DFT code (PAW, 480 eV, dipole correction) relaxed up to 6 Å on each side of the interface, and the same atoms of each slab alone, for up to three pairs of endings. The values are those of the pair with the highest work of separation less the cost of its two cuts, which is the potential's less what the bare slabs gain in DFT. Band edges are those of the unstrained bulk crystals in HSE06, plus any spin–orbit shift from r²SCAN in VASP, lined up by the atoms' potentials in each slab's middle, and followed to the interface along any field there.", "check_against_measurements": {"summary": "The barriers were compared with published measurements on 249 pairs, whatever face was measured and with a pair's two barriers related by its measured gap, and were 0.45 eV off for electrons and 0.53 for holes (root mean square), with the largest misses on wide gaps. Their differences between two substrates under one metal beat predicting none, though for electrons only narrowly without the gaps of over 5 eV, but those between two metals on one substrate didn't: they were 0.44 eV off against 0.38, though 70% of those measured at 0.2 eV or more had the right sign. The works were compared with those of 62 pairs, mostly from liquid drops on ceramics or glass and then raised by 28% (the median by which the solid metals' calculated surface energies exceed their liquids' measured surface tensions), and were 0.76 J/m² too high on average, most of all on nitrides, SiC and diamond, and their differences were worse than predicting none (1.04 against 0.54 J/m²). The dipole is unchecked. Where two metals' barriers were calculated to differ by 0.65 eV or more, the measured difference was typically a third of that, so a ranking of metals is the calculation's, and may not hold in real contacts. The 25 electron barriers that were calculated at 0.6 eV or less, with 1.5 eV or more for holes, were 0.5 eV too low on average. About a fifth of the library was added after this comparison: most of its magnets, ordered alloys and semimetals, every crystal of over 24 atoms, and those with Pr, Nd or a noble gas. Eleven electron barriers with those metals, seven of them Cr's, were then 0.77 eV off, or 0.43 without Cr on BN, which was 2.2 eV too low. Three more were stopped unfinished.", "properties": {"electron barrier": {"bar": "missed, with an error in a change of substrate of 0.63 eV, against a bar of 0.40 and 1.31 for predicting no change", "least_change_taken_as_resolved": "0.65 eV"}, "hole barrier": {"bar": "missed, with an error in a change of substrate of 0.80 eV, against a bar of 0.40 and 1.71 for predicting no change", "least_change_taken_as_resolved": "0.8 eV"}}, "failed": {"a barrier's change between two metals on one substrate": "an error of 0.44 eV, against a bar of 0.40 and 0.38 for predicting no change", "work of separation": "an error in a change of 1.04 J/m², against a bar of 0.45 and 0.54 for predicting no change"}}, "known_limit": "Against measurements of liquid metals on crystals with a gap, this method's works of separation did worse than predicting no change. They are those of ideal, clean faces, and can be many times the measured ones, above all on diamond, SiC and nitrides. Our DFT code often warns that a k-mesh, which is shifted off Γ, lacks the crystal's symmetry. For 107 bulk crystals with that warning, the HSE06 gaps were within 0.1 eV of VASP's. Its effect on the slabs is untested.", "warnings": ["Nothing tests how far the two crystals would react in time, or whether this interface could be grown. Other faces, endings or oxygen contents can give very different values."], "substrate": {"formula": "Ga2O3", "space_group": "C2/m", "lattice_lengths_A": [12.235, 3.04, 5.807], "face": "(100)", "cells_in_the_ending": 1, "outer_planes_before_relaxing": "GaO₂, Ga at 1.0 Å, O₂ at 2.1 Å", "on_the_relaxed_bare_face": "each element's outermost atom lies at a depth of 0.0 Å for O and 0.3 Å for Ga", "hse06_gap_eV": 4.17, "r2scan_rvv10_gap_without_spin_orbit_coupling_eV": 2.97, "spin_orbit_coupling_included": true, "bare_ionisation_energy_eV": 8.14, "bare_electron_affinity_eV": 3.97}, "film": {"formula": "PdAs2", "space_group": "Pa-3", "lattice_lengths_A": [6.01, 6.01, 6.01], "face": "(100)", "cells_in_the_ending": 1, "outer_planes_before_relaxing": "As₂, Pd₂ at 0.7 Å, As₂ at 1.4 Å", "on_the_relaxed_bare_face": "each element's outermost atom lies at a depth of 0.0 Å for As and 0.9 Å for Pd", "note": "The lattice lengths are the unstrained crystal's, and the bare levels the strained film's.", "bare_work_function_eV": 5.15}, "fit": "1 cell of PdAs₂(100) on 2 of Ga₂O₃(100), with [001] along [001], in 35.3 Å² and 104 atoms; the film is strained by +1.1% and −3.4% in the plane and +0.9% along its normal", "values": {"electron_barrier_eV": 0.58, "hole_barrier_eV": 3.59, "work_of_separation_J_per_m2": 0.33, "shortest_distance_across_A": 1.98, "interface_dipole_eV": 0.6}, "standard_errors": {}, "definitions": {"electron_barrier_eV": "The substrate's conduction edge less the Fermi level.", "hole_barrier_eV": "The Fermi level less the substrate's valence edge.", "work_of_separation_J_per_m2": "The energy to part the interface into two relaxed slabs, with the film still strained.", "shortest_distance_across_A": "The shortest distance between an atom of the substrate and one of the film.", "interface_dipole_eV": "How far joining raises the film's levels against the substrate's, from where a common vacuum level puts them."}, "search": ["the learned potential PET-MAD, with D3's dispersion, relaxed 32 placings, and has a work of separation of 0.55 J/m² for this one", "Ga₂O₃ ends, before relaxing and in one cell of its face, in GaO₂, Ga at 1.0 Å, O₂ at 2.1 Å", "PdAs₂ ends, before relaxing and in one cell of its face, in As₂, Pd₂ at 0.7 Å, As₂ at 1.4 Å"], "other_endings": [], "bonding": "shortest distance across 1.98 Å (As–O, the film's atom first); contacts within 1.17 times their covalent radii and 0.7 Å of both atoms' shortest: As–O 2.8 per nm² at 1.98 Å, As–Ga 2.8 per nm² at 2.48 Å", "structure": {"cell_A": [[0.0, 5.807, 0.0], [-6.079, 0.0, 0.0], [0.0, 0.0, 48.0]], "symbols": "O O Ga Ga O O Ga Ga O O O O Ga Ga O O Ga Ga O O O O Ga Ga O O Ga Ga O O O O Ga Ga O O Ga Ga O O O O Ga Ga O O Ga Ga O O O O Ga Ga O O Ga Ga O O O O Ga Ga O O Ga Ga O O O O Ga Ga O O Ga Ga O O As As Pd Pd As As As As Pd Pd As As As As Pd Pd As As As As Pd Pd As As", "substrate_atoms": 80, "positions_from_the_learned_potential_A": [[-1.52, 1.22, 6.73], [-1.52, 4.52, 6.75], [-3.04, 5.78, 7.01], [-1.52, 2.87, 7.61], [-3.04, 2.85, 8.67], [-3.04, 5.8, 8.9], [-1.52, 5.77, 9.91], [-0.0, 2.96, 10.62], [-1.52, 4.15, 10.76], [-1.52, 1.57, 10.82], [-3.04, 2.75, 12.64], [-0.0, 0.14, 12.73], [-1.52, 1.35, 12.81], [-3.04, 4.34, 13.62], [-1.52, 4.3, 14.66], [-1.52, 1.48, 14.74], [-3.04, 1.44, 15.78], [-1.52, 4.43, 16.59], [-3.04, 5.64, 16.67], [-3.04, 3.03, 16.76], [-1.52, 4.21, 18.59], [-1.52, 1.6, 18.67], [-3.04, 2.81, 18.75], [-1.52, 5.8, 19.56], [-3.04, 5.76, 20.6], [-3.04, 2.94, 20.68], [-1.52, 2.9, 21.72], [-0.0, 0.08, 22.53], [-1.52, 1.29, 22.61], [-1.52, 4.49, 22.7], [-3.05, 5.66, 24.54], [-6.07, 3.07, 24.67], [-1.53, 4.27, 24.67], [-3.05, 1.45, 25.47], [-1.51, 1.37, 26.48], [-1.54, 4.45, 26.6], [-3.03, 4.49, 27.67], [-1.54, 1.46, 28.37], [-2.9, 2.85, 28.51], [-3.04, 0.25, 28.66], [-4.56, 1.22, 6.73], [-4.56, 4.52, 6.75], [-0.0, 5.78, 7.01], [-4.56, 2.87, 7.61], [-0.0, 2.85, 8.67], [-0.0, 5.8, 8.9], [-4.56, 5.77, 9.91], [-3.04, 2.96, 10.62], [-4.56, 4.15, 10.76], [-4.56, 1.57, 10.82], [-6.08, 2.75, 12.64], [-3.04, 0.14, 12.73], [-4.56, 1.35, 12.81], [-6.08, 4.34, 13.62], [-4.56, 4.3, 14.66], [-4.56, 1.48, 14.74], [-6.08, 1.44, 15.78], [-4.56, 4.43, 16.59], [-6.08, 5.64, 16.67], [-6.08, 3.03, 16.76], [-4.56, 4.21, 18.59], [-4.56, 1.6, 18.67], [-6.08, 2.81, 18.75], [-4.56, 5.8, 19.56], [-6.08, 5.76, 20.6], [-6.08, 2.94, 20.68], [-4.56, 2.9, 21.72], [-3.04, 0.08, 22.53], [-4.56, 1.29, 22.61], [-4.56, 4.49, 22.7], [-6.06, 5.66, 24.53], [-3.05, 3.07, 24.64], [-4.56, 4.28, 24.68], [-6.04, 1.44, 25.49], [-4.54, 1.4, 26.57], [-4.58, 4.42, 26.67], [-0.05, 4.27, 27.62], [-4.41, 1.65, 28.5], [-0.04, 2.63, 28.44], [-0.22, 5.7, 28.85], [-3.13, 5.29, 41.27], [-1.69, 2.39, 41.27], [-0.93, 4.57, 40.45], [-3.89, 1.66, 40.45], [-4.63, 3.96, 39.92], [-0.19, 1.06, 39.92], [-3.2, 0.99, 38.2], [-1.62, 3.89, 38.2], [-0.88, 1.64, 37.5], [-3.94, 4.54, 37.5], [-4.66, 2.29, 36.79], [-0.16, 5.19, 36.79], [-3.19, 5.19, 35.19], [-1.61, 2.3, 35.2], [-0.88, 4.54, 34.44], [-3.91, 1.63, 34.5], [-4.64, 3.88, 33.78], [-0.14, 0.99, 33.83], [-3.19, 0.99, 32.15], [-1.66, 3.92, 32.0], [-0.89, 1.69, 31.58], [-3.96, 4.57, 31.49], [-4.71, 2.31, 30.88], [-0.08, 5.39, 30.78]], "relaxed_positions_A": [[-1.52, 1.22, 6.73], [-1.52, 4.52, 6.75], [-3.04, 5.78, 7.01], [-1.52, 2.87, 7.61], [-3.04, 2.85, 8.67], [-3.04, 5.8, 8.9], [-1.52, 5.77, 9.91], [-0.0, 2.96, 10.62], [-1.52, 4.15, 10.76], [-1.52, 1.57, 10.82], [-3.04, 2.75, 12.64], [0.0, 0.14, 12.73], [-1.52, 1.35, 12.81], [-3.04, 4.34, 13.62], [-1.52, 4.3, 14.66], [-1.52, 1.48, 14.74], [-3.04, 1.44, 15.78], [-1.52, 4.43, 16.59], [-3.04, 5.64, 16.67], [-3.04, 3.03, 16.76], [-1.52, 4.21, 18.59], [-1.52, 1.6, 18.67], [-3.04, 2.81, 18.75], [-1.52, 5.8, 19.56], [-3.04, 5.76, 20.6], [-3.04, 2.94, 20.68], [-1.52, 2.9, 21.72], [0.0, 0.08, 22.53], [-1.52, 1.29, 22.61], [-1.52, 4.49, 22.7], [-3.05, 5.67, 24.52], [-6.07, 3.07, 24.64], [-1.52, 4.27, 24.68], [-3.04, 1.45, 25.49], [-1.5, 1.37, 26.48], [-1.54, 4.45, 26.58], [-3.03, 4.5, 27.66], [-1.54, 1.47, 28.4], [-2.9, 2.86, 28.47], [-3.04, 0.27, 28.62], [-4.56, 1.22, 6.73], [-4.56, 4.52, 6.75], [-0.0, 5.78, 7.01], [-4.56, 2.87, 7.61], [-0.0, 2.85, 8.67], [-0.0, 5.8, 8.9], [-4.56, 5.77, 9.91], [-3.04, 2.96, 10.62], [-4.56, 4.15, 10.76], [-4.56, 1.57, 10.82], [-6.08, 2.75, 12.64], [-3.04, 0.14, 12.73], [-4.56, 1.35, 12.81], [-6.08, 4.34, 13.62], [-4.56, 4.3, 14.66], [-4.56, 1.48, 14.74], [-6.08, 1.44, 15.78], [-4.56, 4.43, 16.59], [-6.08, 5.64, 16.67], [-6.08, 3.03, 16.76], [-4.56, 4.21, 18.59], [-4.56, 1.6, 18.67], [-6.08, 2.81, 18.75], [-4.56, 5.8, 19.56], [-6.08, 5.76, 20.6], [-6.08, 2.94, 20.68], [-4.56, 2.9, 21.72], [-3.04, 0.08, 22.53], [-4.56, 1.29, 22.61], [-4.56, 4.49, 22.7], [-6.06, 5.67, 24.51], [-3.05, 3.06, 24.62], [-4.56, 4.28, 24.7], [-6.04, 1.45, 25.5], [-4.54, 1.41, 26.56], [-4.58, 4.43, 26.66], [-0.05, 4.28, 27.62], [-4.41, 1.67, 28.52], [-0.04, 2.62, 28.39], [-0.24, 5.69, 28.86], [-3.14, 5.22, 41.26], [-1.7, 2.32, 41.26], [-0.94, 4.5, 40.44], [-3.89, 1.6, 40.44], [-4.63, 3.89, 39.91], [-0.2, 0.99, 39.92], [-3.21, 0.93, 38.19], [-1.62, 3.83, 38.2], [-0.89, 1.57, 37.49], [-3.94, 4.47, 37.5], [-4.67, 2.23, 36.78], [-0.16, 5.13, 36.78], [-3.2, 5.13, 35.19], [-1.6, 2.24, 35.2], [-0.88, 4.49, 34.43], [-3.91, 1.57, 34.5], [-4.64, 3.82, 33.79], [-0.14, 0.94, 33.83], [-3.23, 0.98, 32.15], [-1.67, 3.92, 32.0], [-0.95, 1.7, 31.56], [-3.98, 4.57, 31.49], [-4.74, 2.32, 30.89], [-0.11, 5.42, 30.81]], "largest_force_eV_per_A": 0.073}, "run_times": ["structure search with the learned potential PET-MAD and D3 (104 atoms): 233 s on 16 vCPUs (AMD EPYC).", "r²SCAN+rVV10 potentials and edges of a bulk crystal in our DFT code (10 atoms): 6 s on 16 vCPUs (AMD EPYC).", "HSE06 band edges of a bulk crystal in our DFT code (10 atoms): 10 s on 16 vCPUs (AMD EPYC).", "r²SCAN+rVV10 relaxation of a slab in our DFT code, 3 runs (24 to 104 atoms): 53 to 400 s each on 16 vCPUs (AMD EPYC, Intel Xeon).", "r²SCAN+rVV10 single point of a slab in our DFT code, 3 runs (24 to 104 atoms): 33 to 305 s each on 16 vCPUs (AMD EPYC)."]}